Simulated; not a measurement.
{"material": "Im-3m Nb(110) on Pnma CaSnO₃(001)", "family": "metals on semiconductors and insulators", "design": {"substrate": "CaSnO3", "film": "Nb", "fit": 1}, "method": "One abrupt interface between two stoichiometric slabs in vacuum, at 0 K, with the film strained to the substrate. Indices are on the axes of each space group's standard setting. Each crystal was relaxed beforehand in r²SCAN+rVV10 in VASP. The learned potential PET-MAD ranked its faces and endings, and with D3 chose the arrangement, and but for magnetic metals and some other magnets set the film's thinning and inner displacements and each slab's far face, which DFT holds as they are. r²SCAN+rVV10 in our DFT code (PAW, 480 eV, dipole correction) relaxed up to 6 Å on each side of the interface, and the same atoms of each slab alone, for up to three pairs of endings. The values are those of the pair with the highest work of separation less the cost of its two cuts, which is the potential's less what the bare slabs gain in DFT. Band edges are those of the unstrained bulk crystals in HSE06, plus any spin–orbit shift from r²SCAN in VASP, lined up by the atoms' potentials in each slab's middle, and followed to the interface along any field there.", "check_against_measurements": {"summary": "The barriers were compared with published measurements on 249 pairs, whatever face was measured and with a pair's two barriers related by its measured gap, and were 0.45 eV off for electrons and 0.53 for holes (root mean square), with the largest misses on wide gaps. Their differences between two substrates under one metal beat predicting none, though for electrons only narrowly without the gaps of over 5 eV, but those between two metals on one substrate didn't: they were 0.44 eV off against 0.38, though 70% of those measured at 0.2 eV or more had the right sign. The works were compared with those of 62 pairs, mostly from liquid drops on ceramics or glass and then raised by 28% (the median by which the solid metals' calculated surface energies exceed their liquids' measured surface tensions), and were 0.76 J/m² too high on average, most of all on nitrides, SiC and diamond, and their differences were worse than predicting none (1.04 against 0.54 J/m²). The dipole is unchecked. Where two metals' barriers were calculated to differ by 0.65 eV or more, the measured difference was typically a third of that, so a ranking of metals is the calculation's, and may not hold in real contacts. The 25 electron barriers that were calculated at 0.6 eV or less, with 1.5 eV or more for holes, were 0.5 eV too low on average. About a fifth of the library was added after this comparison: most of its magnets, ordered alloys and semimetals, every crystal of over 24 atoms, and those with Pr, Nd or a noble gas. Eleven electron barriers with those metals, seven of them Cr's, were then 0.77 eV off, or 0.43 without Cr on BN, which was 2.2 eV too low. Three more were stopped unfinished.", "properties": {"electron barrier": {"bar": "missed, with an error in a change of substrate of 0.63 eV, against a bar of 0.40 and 1.31 for predicting no change", "least_change_taken_as_resolved": "0.65 eV"}, "hole barrier": {"bar": "missed, with an error in a change of substrate of 0.80 eV, against a bar of 0.40 and 1.71 for predicting no change", "least_change_taken_as_resolved": "0.8 eV"}}, "failed": {"a barrier's change between two metals on one substrate": "an error of 0.44 eV, against a bar of 0.40 and 0.38 for predicting no change", "work of separation": "an error in a change of 1.04 J/m², against a bar of 0.45 and 0.54 for predicting no change"}}, "known_limit": "Against measurements of liquid metals on crystals with a gap, this method's works of separation did worse than predicting no change. They are those of ideal, clean faces, and can be many times the measured ones, above all on diamond, SiC and nitrides.", "warnings": ["Nothing tests how far the two crystals would react in time, or whether this interface could be grown. Other faces, endings or oxygen contents can give very different values."], "caution": "Some of these results are doubtful; see the notes after them.", "substrate": {"formula": "CaSnO3", "space_group": "Pnma", "lattice_lengths_A": [5.683, 7.885, 5.51], "face": "(001)", "cells_in_the_ending": 1, "outer_planes_before_relaxing": "O₂, O at 0.5 Å, Ca₂Sn₂ at 1.1 Å, O at 1.7 Å", "on_the_relaxed_bare_face": "each element's outermost atom lies at a depth of 0.0 Å for O, 0.5 Å for Ca and 0.9 Å for Sn", "hse06_gap_eV": 4.21, "r2scan_rvv10_gap_without_spin_orbit_coupling_eV": 3.25, "spin_orbit_coupling_included": true, "bare_ionisation_energy_eV": 7.59, "bare_electron_affinity_eV": 3.38}, "film": {"formula": "Nb", "space_group": "Im-3m", "lattice_lengths_A": [3.294, 3.294, 3.294], "face": "(110)", "cells_in_the_ending": 1, "outer_planes_before_relaxing": "Nb, Nb at 2.3 Å", "note": "The lattice lengths are the unstrained crystal's, and the bare levels the strained film's.", "bare_work_function_eV": 4.75}, "fit": "6 cells of Nb(110) on 1 of CaSnO₃(001), with [1-1-1] along [100], in 44.8 Å² and 100 atoms; the film is strained by −0.4% and −2.3% in the plane and +2.2% along its normal", "values": {"electron_barrier_eV": 0.04, "hole_barrier_eV": 4.17, "work_of_separation_J_per_m2": 3.86, "shortest_distance_across_A": 2.07, "interface_dipole_eV": 1.34}, "standard_errors": {"electron_barrier_eV": 0.2, "hole_barrier_eV": 0.2, "interface_dipole_eV": 0.2}, "definitions": {"electron_barrier_eV": "The substrate's conduction edge less the Fermi level.", "hole_barrier_eV": "The Fermi level less the substrate's valence edge.", "work_of_separation_J_per_m2": "The energy to part the interface into two relaxed slabs, with the film still strained.", "shortest_distance_across_A": "The shortest distance between an atom of the substrate and one of the film.", "interface_dipole_eV": "How far joining raises the film's levels against the substrate's, from where a common vacuum level puts them.", "standard_errors": "Rough allowances for tied endings, a field in a slab, charge in r²SCAN's bands or a semimetal's gap on the k-mesh. They aren't statistical, and leave out the method's own error."}, "search": ["the learned potential PET-MAD, with D3's dispersion, relaxed 32 placings, and has a work of separation of 3.97 J/m² for this one", "CaSnO₃ ends, before relaxing and in one cell of its face, in O₂, O at 0.5 Å, Ca₂Sn₂ at 1.1 Å, O at 1.7 Å"], "other_endings": [], "bonding": "shortest distance across 2.07 Å (Nb–O, the film's atom first); contacts within 1.17 times their covalent radii and 0.7 Å of both atoms' shortest: Nb–O 20.1 per nm² at 2.07–2.17 Å", "structure": {"cell_A": [[5.683, 0.0, 0.0], [0.0, 7.885, 0.0], [0.0, 0.0, 43.2]], "symbols": "O O O Ca Sn Sn Ca O O O O O O Ca Sn Sn Ca O O O O O O Ca Sn Sn Ca O O O O O O Ca Sn Sn Ca O O O O O O Ca Sn Sn Ca O O O O O O Ca Sn Sn Ca O O O O O O Ca Sn Sn Ca O O O Nb Nb Nb Nb Nb Nb Nb Nb Nb Nb Nb Nb Nb Nb Nb Nb Nb Nb Nb Nb Nb Nb Nb Nb Nb Nb Nb Nb Nb Nb", "substrate_atoms": 70, "positions_from_the_learned_potential_A": [[1.86, 3.87, 6.72], [1.86, 0.08, 6.72], [5.35, 5.91, 6.93], [2.93, 1.97, 7.47], [0.15, 7.81, 7.66], [0.15, 4.02, 7.66], [2.97, 5.92, 7.2], [5.31, 1.97, 7.73], [4.0, 4.3, 8.64], [4.0, 7.53, 8.64], [1.01, 4.28, 9.46], [1.01, 7.54, 9.45], [2.57, 1.97, 9.74], [5.34, 5.91, 10.34], [2.83, 7.88, 10.33], [2.83, 3.94, 10.33], [0.27, 1.97, 10.42], [3.05, 5.91, 10.9], [4.5, 3.5, 11.46], [4.5, 0.44, 11.46], [1.7, 3.52, 12.02], [1.7, 0.43, 12.02], [0.22, 5.91, 12.54], [3.15, 1.97, 13.03], [0.0, 0.0, 13.11], [0.0, 3.94, 13.11], [2.54, 5.91, 13.19], [5.47, 1.97, 13.68], [3.98, 4.37, 14.2], [3.98, 7.46, 14.2], [1.14, 4.37, 14.78], [1.14, 7.46, 14.78], [2.62, 1.97, 15.3], [5.38, 5.91, 15.79], [2.84, 0.0, 15.87], [2.84, 3.94, 15.87], [0.31, 1.97, 15.94], [3.06, 5.91, 16.44], [4.54, 3.52, 16.95], [4.54, 0.43, 16.95], [1.7, 3.52, 17.53], [1.7, 0.43, 17.53], [0.22, 5.91, 18.05], [3.15, 1.97, 18.54], [0.0, 0.0, 18.62], [0.0, 3.94, 18.62], [2.54, 5.91, 18.7], [5.47, 1.97, 19.19], [3.98, 4.37, 19.71], [3.98, 7.46, 19.71], [1.11, 4.34, 20.33], [1.11, 7.49, 20.33], [2.62, 1.97, 20.89], [5.41, 5.92, 21.32], [2.84, 7.87, 21.35], [2.83, 3.95, 21.35], [0.24, 1.99, 21.44], [3.09, 5.91, 21.88], [4.47, 3.52, 22.59], [4.5, 0.43, 22.59], [1.66, 3.59, 23.07], [1.71, 0.32, 23.09], [0.22, 5.94, 23.62], [3.09, 1.97, 23.77], [0.06, 0.0, 24.31], [5.68, 4.0, 24.3], [2.63, 5.91, 24.04], [3.66, 2.09, 25.88], [1.96, 4.66, 25.83], [2.89, 7.29, 25.86], [4.34, 6.4, 36.48], [3.4, 7.72, 34.22], [4.35, 6.4, 31.83], [3.41, 7.72, 29.42], [4.37, 6.49, 27.15], [5.29, 1.14, 36.48], [4.35, 2.46, 34.22], [5.29, 1.14, 31.83], [4.35, 2.46, 29.46], [5.29, 1.22, 26.98], [0.56, 3.77, 36.48], [5.29, 5.09, 34.22], [0.56, 3.77, 31.83], [5.29, 5.08, 29.48], [0.58, 3.72, 27.19], [1.5, 6.4, 36.48], [0.56, 7.72, 34.22], [1.51, 6.4, 31.83], [0.55, 7.72, 29.45], [1.48, 6.28, 27.13], [2.45, 1.14, 36.48], [1.5, 2.46, 34.22], [2.45, 1.14, 31.83], [1.51, 2.45, 29.47], [2.4, 1.04, 27.11], [3.4, 3.77, 36.48], [2.45, 5.09, 34.22], [3.4, 3.77, 31.83], [2.45, 5.08, 29.46], [3.42, 3.77, 27.08]], "relaxed_positions_A": [[1.86, 3.87, 6.72], [1.86, 0.08, 6.72], [5.35, 5.91, 6.93], [2.93, 1.97, 7.47], [0.15, 7.81, 7.66], [0.15, 4.02, 7.66], [2.97, 5.92, 7.2], [5.31, 1.97, 7.73], [4.0, 4.3, 8.64], [4.0, 7.53, 8.64], [1.01, 4.28, 9.46], [1.01, 7.54, 9.45], [2.57, 1.97, 9.74], [5.34, 5.91, 10.34], [2.83, 7.88, 10.33], [2.83, 3.94, 10.33], [0.27, 1.97, 10.42], [3.05, 5.91, 10.9], [4.5, 3.5, 11.46], [4.5, 0.44, 11.46], [1.7, 3.52, 12.02], [1.7, 0.43, 12.02], [0.22, 5.91, 12.54], [3.15, 1.97, 13.03], [0.0, 0.0, 13.11], [0.0, 3.94, 13.11], [2.54, 5.91, 13.19], [5.47, 1.97, 13.68], [3.98, 4.37, 14.2], [3.98, 7.46, 14.2], [1.14, 4.37, 14.78], [1.14, 7.46, 14.78], [2.62, 1.97, 15.3], [5.38, 5.91, 15.79], [2.84, 0.0, 15.87], [2.84, 3.94, 15.87], [0.31, 1.97, 15.94], [3.06, 5.91, 16.44], [4.54, 3.52, 16.95], [4.54, 0.43, 16.95], [1.7, 3.52, 17.53], [1.7, 0.43, 17.53], [0.22, 5.91, 18.05], [3.15, 1.97, 18.54], [0.0, 0.0, 18.62], [0.0, 3.94, 18.62], [2.54, 5.91, 18.7], [5.47, 1.97, 19.19], [3.98, 4.37, 19.71], [3.98, 7.46, 19.71], [1.13, 4.37, 20.29], [1.13, 7.46, 20.3], [2.61, 1.96, 20.84], [5.41, 5.91, 21.34], [2.84, 7.87, 21.35], [2.83, 3.94, 21.35], [0.26, 1.96, 21.49], [3.09, 5.91, 21.86], [4.49, 3.52, 22.55], [4.49, 0.4, 22.58], [1.68, 3.57, 23.03], [1.68, 0.35, 23.05], [0.28, 5.93, 23.58], [3.1, 1.95, 23.79], [0.06, -0.02, 24.34], [5.7, 3.99, 24.3], [2.62, 5.92, 24.04], [3.63, 2.15, 25.89], [1.92, 4.69, 25.82], [2.84, 7.33, 25.83], [4.31, 6.42, 36.48], [3.36, 7.73, 34.22], [4.31, 6.42, 31.83], [3.36, 7.73, 29.46], [4.3, 6.49, 27.15], [5.26, 1.16, 36.48], [4.31, 2.48, 34.22], [5.26, 1.16, 31.83], [4.3, 2.46, 29.47], [5.25, 1.23, 26.99], [0.52, 3.79, 36.48], [5.26, 5.1, 34.22], [0.52, 3.79, 31.83], [5.24, 5.09, 29.49], [0.51, 3.78, 27.18], [1.47, 6.42, 36.48], [0.52, 7.73, 34.22], [1.47, 6.42, 31.83], [0.51, 7.74, 29.45], [1.42, 6.34, 27.14], [2.42, 1.16, 36.48], [1.47, 2.48, 34.22], [2.42, 1.16, 31.83], [1.44, 2.46, 29.48], [2.37, 1.08, 27.13], [3.36, 3.79, 36.48], [2.42, 5.1, 34.22], [3.36, 3.79, 31.83], [2.4, 5.1, 29.5], [3.35, 3.8, 27.12]], "largest_force_eV_per_A": 0.077}, "notes_on_the_results": {"warnings": ["The Fermi level has reached r²SCAN's own conduction band, whose carriers hold it back, so the barriers are less sure. The edges are read just behind the relaxed atoms.", "The joined cell has rearranged, moving an atom of O in CaSnO₃ by 2.2 Å, and another search could end elsewhere.", "The crystals have begun to react or mix, and the values include that. These atoms have lost at least half of their shortest bonds to their own crystal, and are bonded to the other: 2 O of CaSnO₃ (from Sn to Nb)."]}, "run_times": ["structure search with the learned potential PET-MAD and D3 (100 atoms): 148 s on 16 vCPUs (Intel Xeon).", "r²SCAN+rVV10 potentials and edges of a bulk crystal in our DFT code (20 atoms): 6 s on 16 vCPUs (AMD EPYC).", "HSE06 band edges of a bulk crystal in our DFT code (20 atoms): 8 s on 60 vCPUs (AMD EPYC).", "r²SCAN+rVV10 relaxation of a slab in our DFT code, 3 runs (30 to 100 atoms): 38 to 341 s each on 16 vCPUs (AMD EPYC, Intel Xeon).", "r²SCAN+rVV10 single point of a slab in our DFT code, 3 runs (30 to 100 atoms): 71 to 154 s each on 16 vCPUs (AMD EPYC, Intel Xeon)."]}